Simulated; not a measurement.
{"material": "Fm-3m PbSe(100) on Fm-3m HfO₂(111)", "family": "junctions of semiconductors and insulators", "design": {"substrate": "HfO2 Fm-3m", "film": "PbSe", "fit": 1}, "method": "One abrupt interface between two stoichiometric slabs in vacuum, at 0 K, with the film strained to the substrate. Indices are on the axes of each space group's standard setting. Each crystal was relaxed beforehand in r²SCAN+rVV10 in VASP. The learned potential PET-MAD ranked its faces and endings, and with D3 chose the arrangement, and but for magnetic metals and some other magnets set the film's thinning and inner displacements and each slab's far face, which DFT holds as they are. r²SCAN+rVV10 in our DFT code (PAW, 480 eV, dipole correction) relaxed up to 6 Å on each side of the interface, and the same atoms of each slab alone, for up to three pairs of endings. The values are those of the pair with the highest work of separation less the cost of its two cuts, which is the potential's less what the bare slabs gain in DFT. Band edges are those of the unstrained bulk crystals in HSE06, plus any spin–orbit shift, lined up by the atoms' potentials in each slab's middle, and followed to the interface along any field there. The spin–orbit shifts of PbSe are HSE06's own, on that build. They're how far the whole zone's edges move, against the mean potential, when the coupling is turned on. The spin–orbit shifts of HfO₂ are from r²SCAN in VASP.", "check_against_measurements": {"summary": "The valence offsets were compared with published measurements on 103 pairs, whatever face was measured, and the conduction offsets on 40, many of them derived from measured gaps. They were 0.91 and 0.93 eV off (root mean square). Half of the valence offsets were within 0.38 eV, but 19 missed by over 1 eV, and the worst by 3.9 eV. Sorted afterwards, those with a face that is said to be made neutral by a partly filled plane, or with a warning of a field, did no better than predicting no change, and those with a gap of over 6 eV were about 1.2 eV off. The work and the dipole are unchecked. About a fifth of the library was added after this comparison: most of its magnets, ordered alloys and semimetals, every crystal of over 24 atoms, and those with Pr, Nd or a noble gas.", "properties": {"valence offset": {"bar": "missed, with a mean error in a change of 0.92 eV, against a bar of 0.35 and 1.76 for predicting no change", "least_change_taken_as_resolved": "0.95 eV"}, "conduction offset": {"bar": "missed, with a mean error in a change of 0.70 eV, against a bar of 0.35 and 1.42 for predicting no change", "least_change_taken_as_resolved": "0.95 eV"}}}, "known_limit": "Our DFT code often warns that a k-mesh, which is shifted off Γ, lacks the crystal's symmetry. For 107 bulk crystals with that warning, the HSE06 gaps were within 0.1 eV of VASP's. Its effect on the slabs is untested.", "warnings": ["Nothing tests how far the two crystals would react in time, or whether this interface could be grown. Other faces, endings or oxygen contents can give very different values."], "caution": "Some of these results are doubtful; see the notes after them.", "substrate": {"formula": "HfO2", "space_group": "Fm-3m", "lattice_lengths_A": [5.038, 5.038, 5.038], "face": "(111)", "cells_in_the_ending": 1, "outer_planes_before_relaxing": "O, Hf at 0.7 Å, O at 1.5 Å, O at 2.9 Å", "on_the_relaxed_bare_face": "each element's outermost atom lies at a depth of 0.0 Å for O and 0.8 Å for Hf", "hse06_gap_eV": 5.43, "r2scan_rvv10_gap_without_spin_orbit_coupling_eV": 4.29, "spin_orbit_coupling_included": true, "bare_ionisation_energy_eV": 7.87, "bare_electron_affinity_eV": 2.44}, "film": {"formula": "PbSe", "space_group": "Fm-3m", "lattice_lengths_A": [6.145, 6.145, 6.145], "face": "(100)", "cells_in_the_ending": 1, "outer_planes_before_relaxing": "PbSe, PbSe at 3.1 Å", "on_the_relaxed_bare_face": "each element's outermost atom lies at a depth of 0.0 Å for Se and 0.0 Å for Pb", "note": "The lattice lengths are the unstrained crystal's, and the bare levels the strained film's.", "hse06_gap_eV": 0.15, "r2scan_rvv10_gap_without_spin_orbit_coupling_eV": 0.57, "spin_orbit_coupling_included": true, "bare_ionisation_energy_eV": 4.46, "bare_electron_affinity_eV": 4.31}, "fit": "3 cells of PbSe(100) on 5 of HfO₂(111), with [001] along [1-21], in 55.0 Å² and 153 atoms; the film is strained by +0.4% and −3.4% in the plane and +0.6% along its normal", "values": {"valence_offset_eV": 2.81, "conduction_offset_eV": -2.47, "work_of_separation_J_per_m2": 0.49, "shortest_distance_across_A": 2.62, "interface_dipole_eV": -0.6, "alignment": "straddling (type I), with the lower conduction edge in PbSe and the higher valence edge in PbSe"}, "standard_errors": {}, "definitions": {"valence_offset_eV": "The film's valence edge less the substrate's.", "conduction_offset_eV": "The film's conduction edge less the substrate's.", "work_of_separation_J_per_m2": "The energy to part the interface into two relaxed slabs, with the film still strained.", "shortest_distance_across_A": "The shortest distance between an atom of the substrate and one of the film.", "interface_dipole_eV": "How far joining raises the film's levels against the substrate's, from where a common vacuum level puts them."}, "search": ["the learned potential PET-MAD, with D3's dispersion, relaxed 32 placings, and has a work of separation of 0.63 J/m² for this one", "HfO₂ ends, before relaxing and in one cell of its face, in O, Hf at 0.7 Å, O at 1.5 Å, O at 2.9 Å", "PbSe ends, before relaxing and in one cell of its face, in PbSe, PbSe at 3.1 Å"], "other_endings": [], "bonding": "shortest distance across 2.62 Å (Pb–O, the film's atom first); contacts within 1.17 times their covalent radii and 0.7 Å of both atoms' shortest: Se–Hf 1.8 per nm² at 2.85 Å", "structure": {"cell_A": [[0.0, 6.17, 0.0], [-8.906, -3.085, 0.0], [0.0, 0.0, 57.6]], "symbols": "O Hf O O Hf O O Hf O O Hf O O Hf O O Hf O O Hf O O Hf O O Hf O O Hf O O Hf O O Hf O O Hf O O Hf O O Hf O O Hf O O Hf O O Hf O O Hf O O Hf O O Hf O O Hf O O Hf O O Hf O O Hf O O Hf O O Hf O O Hf O O Hf O O Hf O O Hf O O Hf O O Hf O O Hf O O Hf O Pb Se Pb Se Pb Se Pb Se Pb Se Pb Se Pb Se Pb Se Pb Se Pb Se Pb Se Pb Se Pb Se Pb Se Pb Se Pb Se Pb Se Pb Se Pb Se Pb Se Pb Se Pb Se Pb Se Pb Se", "substrate_atoms": 105, "positions_from_the_learned_potential_A": [[-7.12, 2.06, 7.13], [-7.13, -0.01, 7.93], [-5.34, 1.03, 8.66], [-7.12, -0.0, 10.06], [-5.35, 1.03, 10.81], [-7.12, 2.06, 11.53], [-5.34, 1.03, 13.0], [-7.12, 2.06, 13.73], [-7.12, 0.0, 14.46], [-7.12, 2.06, 15.91], [-7.12, 0.0, 16.64], [-5.34, 1.03, 17.36], [-7.12, 0.0, 18.82], [-5.34, 1.03, 19.55], [-7.12, 2.06, 20.27], [-5.34, 1.04, 21.75], [-7.13, 2.06, 22.44], [-7.12, 0.03, 23.22], [-7.12, 2.04, 24.68], [-7.13, 0.05, 25.38], [-5.27, 1.03, 26.2], [-3.56, 2.06, 7.13], [-3.57, -0.01, 7.93], [-1.78, 1.03, 8.66], [-3.56, -0.0, 10.06], [-1.79, 1.03, 10.81], [-3.56, 2.06, 11.53], [-1.78, 1.03, 13.0], [-3.56, 2.06, 13.73], [-3.56, 0.0, 14.46], [-3.56, 2.06, 15.91], [-3.56, 0.0, 16.64], [-1.78, 1.03, 17.36], [-3.56, 0.0, 18.82], [-1.78, 1.03, 19.55], [-3.56, 2.06, 20.27], [-1.79, 1.02, 21.77], [-3.58, 2.06, 22.43], [-3.6, -0.02, 23.22], [-3.59, 2.08, 24.59], [-3.56, 0.0, 25.29], [-1.82, 1.06, 26.07], [-5.34, -1.03, 7.13], [-5.35, 3.08, 7.93], [-3.56, 4.11, 8.66], [-5.34, 3.08, 10.06], [-3.57, 4.11, 10.81], [-5.34, -1.03, 11.53], [-3.56, 4.11, 13.0], [-5.34, -1.03, 13.73], [-5.34, 3.09, 14.46], [-5.34, -1.03, 15.91], [-5.34, 3.09, 16.64], [-3.56, 4.11, 17.36], [-5.34, 3.09, 18.82], [-3.56, 4.11, 19.55], [-5.34, -1.03, 20.27], [-3.55, 4.1, 21.77], [-5.37, -1.03, 22.45], [-5.37, 3.1, 23.22], [-5.42, -1.04, 24.68], [-5.31, 3.08, 25.34], [-3.52, 4.14, 26.08], [-8.9, -1.03, 7.13], [-0.0, 6.16, 7.93], [-7.12, -2.06, 8.66], [-8.91, 3.08, 10.06], [-7.13, -2.06, 10.81], [-0.0, 2.06, 11.53], [-7.12, -2.06, 13.0], [0.0, 2.06, 13.73], [-0.0, 0.0, 14.46], [0.0, 2.06, 15.91], [-0.0, 0.0, 16.64], [-7.12, -2.06, 17.36], [-0.0, 0.0, 18.82], [-7.12, -2.06, 19.55], [0.0, 2.06, 20.27], [-7.13, -2.05, 21.74], [-8.89, -1.03, 22.45], [-8.87, -3.07, 23.22], [-8.82, -1.04, 24.67], [-0.04, -0.0, 25.33], [-7.13, -2.16, 26.33], [-1.78, 5.14, 7.13], [-1.78, 3.08, 7.93], [-8.9, 1.03, 8.66], [-1.78, 3.08, 10.06], [-0.01, 4.11, 10.81], [-1.78, 5.14, 11.53], [-0.0, 4.11, 13.0], [-1.78, 5.14, 13.73], [-1.78, 3.09, 14.46], [-1.78, 5.14, 15.91], [-1.78, 3.09, 16.64], [-0.0, 4.11, 17.36], [-1.78, 3.09, 18.82], [0.0, 4.11, 19.55], [-1.78, 5.14, 20.27], [-0.0, 4.12, 21.75], [-1.78, 5.14, 22.43], [-1.75, 3.06, 23.22], [-1.76, 5.16, 24.58], [-1.79, 3.09, 25.29], [-0.07, 4.12, 26.18], [-7.19, 0.25, 50.44], [-7.18, 3.32, 50.47], [-7.19, 3.32, 47.56], [-7.18, 0.23, 47.54], [-7.19, 0.25, 44.35], [-7.19, 3.33, 44.35], [-7.19, 3.33, 41.25], [-7.19, 0.25, 41.25], [-7.19, 0.25, 38.16], [-7.19, 3.33, 38.16], [-7.19, 3.33, 35.07], [-7.19, 0.25, 35.07], [-7.18, 0.24, 31.89], [-7.18, 3.32, 32.03], [-7.17, 3.52, 28.75], [-7.18, 0.24, 28.96], [-4.22, 3.33, 50.44], [-4.21, 0.24, 50.47], [-4.22, 0.24, 47.56], [-4.22, 3.32, 47.54], [-4.22, 3.33, 44.35], [-4.22, 0.25, 44.35], [-4.22, 0.25, 41.25], [-4.22, 3.33, 41.25], [-4.22, 3.33, 38.16], [-4.22, 0.25, 38.16], [-4.22, 0.25, 35.07], [-4.22, 3.33, 35.07], [-4.25, 3.3, 31.87], [-4.21, 0.21, 31.89], [-4.26, 0.4, 28.88], [-4.23, 3.27, 29.02], [-1.25, 0.25, 50.44], [-1.24, 3.32, 50.47], [-1.25, 3.32, 47.56], [-1.25, 0.23, 47.54], [-1.25, 0.25, 44.35], [-1.25, 3.33, 44.35], [-1.25, 3.33, 41.25], [-1.25, 0.25, 41.25], [-1.25, 0.25, 38.16], [-1.25, 3.33, 38.16], [-1.25, 3.33, 35.07], [-1.25, 0.25, 35.07], [-1.22, 0.21, 31.86], [-1.25, 3.28, 31.89], [-1.21, 3.47, 28.91], [-1.22, 0.17, 29.01]], "relaxed_positions_A": [[-7.12, 2.06, 7.13], [-7.13, -0.01, 7.93], [-5.34, 1.03, 8.66], [-7.12, -0.0, 10.06], [-5.35, 1.03, 10.81], [-7.12, 2.06, 11.53], [-5.34, 1.03, 13.0], [-7.12, 2.06, 13.73], [-7.12, 0.0, 14.46], [-7.12, 2.06, 15.91], [-7.12, 0.0, 16.64], [-5.34, 1.03, 17.36], [-7.12, 0.0, 18.82], [-5.34, 1.03, 19.55], [-7.12, 2.06, 20.27], [-5.29, 1.11, 21.75], [-7.12, 2.03, 22.48], [-7.12, -0.01, 22.89], [-7.12, 1.85, 24.68], [-7.13, 0.05, 25.8], [-5.2, 1.12, 26.28], [-3.56, 2.06, 7.13], [-3.57, -0.01, 7.93], [-1.78, 1.03, 8.66], [-3.56, -0.0, 10.06], [-1.79, 1.03, 10.81], [-3.56, 2.06, 11.53], [-1.78, 1.03, 13.0], [-3.56, 2.06, 13.73], [-3.56, 0.0, 14.46], [-3.56, 2.06, 15.91], [-3.56, 0.0, 16.64], [-1.78, 1.03, 17.36], [-3.56, 0.0, 18.82], [-1.78, 1.03, 19.55], [-3.56, 2.06, 20.27], [-1.81, 0.99, 21.76], [-3.56, 2.06, 22.45], [-3.64, -0.06, 23.22], [-3.58, 2.07, 24.56], [-3.59, 0.01, 25.27], [-1.77, 1.08, 26.01], [-5.34, -1.03, 7.13], [-5.35, 3.08, 7.93], [-3.56, 4.11, 8.66], [-5.34, 3.08, 10.06], [-3.57, 4.11, 10.81], [-5.34, -1.03, 11.53], [-3.56, 4.11, 13.0], [-5.34, -1.03, 13.73], [-5.34, 3.09, 14.46], [-5.34, -1.03, 15.91], [-5.34, 3.09, 16.64], [-3.56, 4.11, 17.36], [-5.34, 3.09, 18.82], [-3.56, 4.11, 19.55], [-5.34, -1.03, 20.27], [-3.53, 4.08, 21.76], [-5.41, -1.02, 22.48], [-5.4, 3.17, 23.3], [-5.54, -0.9, 24.73], [-5.32, 3.09, 25.38], [-3.57, 4.16, 26.01], [-8.9, -1.03, 7.13], [-0.0, 6.16, 7.93], [-7.12, -2.06, 8.66], [-8.91, 3.08, 10.06], [-7.13, -2.06, 10.81], [-0.0, 2.06, 11.53], [-7.12, -2.06, 13.0], [0.0, 2.06, 13.73], [0.0, 0.0, 14.46], [0.0, 2.06, 15.91], [0.0, 0.0, 16.64], [-7.12, -2.06, 17.36], [0.0, 0.0, 18.82], [-7.12, -2.06, 19.55], [0.0, 2.06, 20.27], [-7.13, -2.13, 21.69], [-8.84, -1.02, 22.48], [-8.85, -3.01, 23.29], [-8.71, -0.9, 24.73], [-0.03, 0.0, 25.37], [-7.13, -2.27, 26.3], [-1.78, 5.14, 7.13], [-1.78, 3.08, 7.93], [-8.9, 1.03, 8.66], [-1.78, 3.08, 10.06], [-0.01, 4.11, 10.81], [-1.78, 5.14, 11.53], [0.0, 4.11, 13.0], [-1.78, 5.14, 13.73], [-1.78, 3.09, 14.46], [-1.78, 5.14, 15.91], [-1.78, 3.09, 16.64], [0.0, 4.11, 17.36], [-1.78, 3.09, 18.82], [0.0, 4.11, 19.55], [-1.78, 5.14, 20.27], [-0.05, 4.2, 21.75], [-1.79, 5.14, 22.44], [-1.71, 3.03, 23.22], [-1.77, 5.16, 24.56], [-1.76, 3.1, 25.27], [-0.15, 4.21, 26.27], [-7.16, 0.18, 50.4], [-7.15, 3.26, 50.44], [-7.16, 3.26, 47.52], [-7.16, 0.17, 47.51], [-7.16, 0.18, 44.31], [-7.16, 3.27, 44.31], [-7.16, 3.27, 41.22], [-7.16, 0.18, 41.22], [-7.16, 0.18, 38.13], [-7.16, 3.27, 38.13], [-7.16, 3.27, 35.04], [-7.16, 0.18, 35.04], [-7.15, 0.19, 32.0], [-7.16, 3.28, 31.97], [-7.15, 3.35, 28.86], [-7.15, 0.1, 28.65], [-4.19, 3.27, 50.4], [-4.18, 0.17, 50.44], [-4.19, 0.17, 47.52], [-4.19, 3.25, 47.51], [-4.19, 3.27, 44.31], [-4.19, 0.18, 44.31], [-4.19, 0.18, 41.22], [-4.19, 3.27, 41.22], [-4.19, 3.27, 38.13], [-4.19, 0.18, 38.13], [-4.19, 0.18, 35.04], [-4.19, 3.27, 35.04], [-4.19, 3.29, 31.89], [-4.21, 0.19, 31.88], [-4.19, 0.38, 28.9], [-4.21, 3.24, 28.99], [-1.22, 0.18, 50.4], [-1.21, 3.26, 50.44], [-1.22, 3.26, 47.52], [-1.22, 0.17, 47.51], [-1.22, 0.18, 44.31], [-1.22, 3.27, 44.31], [-1.22, 3.27, 41.22], [-1.22, 0.18, 41.22], [-1.22, 0.18, 38.13], [-1.22, 3.27, 38.13], [-1.22, 3.27, 35.04], [-1.22, 0.18, 35.04], [-1.22, 0.2, 31.89], [-1.19, 3.27, 31.87], [-1.21, 3.46, 28.9], [-1.2, 0.15, 28.99]], "largest_force_eV_per_A": 0.072}, "notes_on_the_results": {"warnings": ["Spin–orbit coupling may close or invert PbSe's gap, so its edges may be out by a few tenths of an eV.", "The comparison with measurements had no search of the whole zone, and took every spin–orbit shift from r²SCAN, so it doesn't test how the edges of PbSe are found here."]}, "run_times": ["structure search with the learned potential PET-MAD and D3 (153 atoms): 342 s on 16 vCPUs (AMD EPYC).", "r²SCAN+rVV10 potentials and edges of a bulk crystal in our DFT code, 2 runs (2 to 3 atoms): 4 to 7 s each on 16 vCPUs (AMD EPYC, Intel Xeon).", "HSE06 band edges of a bulk crystal in our DFT code, 2 runs (2 to 3 atoms): 6 to 8 s each on 16 vCPUs (AMD EPYC, Intel Xeon).", "r²SCAN+rVV10 relaxation of a slab in our DFT code, 3 runs (48 to 153 atoms): 51 to 1,451 s each on 16 vCPUs (AMD EPYC).", "r²SCAN+rVV10 single point of a slab in our DFT code, 3 runs (48 to 153 atoms): 41 to 380 s each on 16 vCPUs (AMD EPYC).", "HSE06 band edges of HfO₂, at listed points and over the zone, in our DFT code (3 atoms): 7 s on 16 vCPUs (Intel Xeon).", "HSE06 band edges of PbSe, at listed points and over the zone, in our DFT code (2 atoms): 9 s on 16 vCPUs (Intel Xeon).", "HSE06 band edges of PbSe over the zone, without and with spin–orbit coupling, each started from r²SCAN, in our DFT code (2 atoms): 41 s on 16 vCPUs (Intel Xeon)."]}